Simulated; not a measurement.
{"series": "Ordered monolayers: O–H* + R–SiMe₂(NMe₂) → O–SiMe₂R* + HNMe₂; Si(111), with one OH on each top Si atom; 3.13 molecules per nm²", "what_changes": "the tail", "about": "These values are gathered from the members' own records, and the series may have further members that aren't given here. A pair of members is compared in the methods that have both. The methods disagree on it if two put it in opposite orders, each by more than any stated margin, and it's otherwise too close to tell if one is within that margin. Signs are counted likewise. A percentage is null where the mean size is within the margin. Agreement between methods doesn't show that they're right.", "quantities": [{"quantity": "the energy of the equation, per molecule, in eV", "methods_and_checks": ["Plane-wave PAW DFT in VASP 6.6.1, at 0 K with no vibrations. rev-vdW-DF2 relaxed the structures, and r²SCAN+rVV10, optB88-vdW and BEEF-vdW are single points on those. These calculations missed our marks against measured monolayers, as their changes of work function are off by 69 to 87%, mostly too negative, and their energies are unchecked. A second, harder search of 55 random layers found a packing over 0.1 eV lower for 3 of them, by up to 0.3 eV (16%). It moved their changes of work function, which depend strongly on the packing, by about 0.14 eV (12%) on average, and by up to 1.6 eV."], "members": [{"member": "R = butyl", "note": "This layer is overcrowded: in rev-vdW-DF2 that of 2.61 per nm², at -1.03 eV a molecule, is lower even per area.", "rev-vdW-DF2": -0.69, "r²SCAN+rVV10": -0.75, "optB88-vdW": -0.92, "BEEF-vdW": -0.44}, {"member": "R = phenyl", "note": "This layer is overcrowded: in rev-vdW-DF2 that of 2.61 per nm², at -0.92 eV a molecule, is lower even per area. One of the face's O has moved by 1.9 Å under the layer, and the values include that change of the face.", "rev-vdW-DF2": -0.61, "r²SCAN+rVV10": -0.7, "optB88-vdW": -0.88, "BEEF-vdW": -0.25}, {"member": "R = octyl", "note": "This layer is overcrowded: in rev-vdW-DF2 that of 2.61 per nm², at -1.26 eV a molecule, is lower even per area. One of the face's O has moved by 0.9 Å under the layer, and the values include that change of the face.", "rev-vdW-DF2": -0.9, "r²SCAN+rVV10": -0.95, "optB88-vdW": -1.24, "BEEF-vdW": -0.6}, {"member": "R = 1H,1H,2H,2H-perfluorodecyl", "note": "This layer is overcrowded: in rev-vdW-DF2 that of 2.61 per nm², at -1.37 eV a molecule, is lower even per area.", "rev-vdW-DF2": -1.0, "r²SCAN+rVV10": -1.18, "optB88-vdW": -1.56, "BEEF-vdW": -0.93}, {"member": "R = dodecyl", "note": "This layer is overcrowded: in rev-vdW-DF2 that of 2.61 per nm², at -1.58 eV a molecule, is lower even per area. One of the face's O has moved by 0.9 Å under the layer, and the values include that change of the face.", "rev-vdW-DF2": -1.28, "r²SCAN+rVV10": -1.32, "optB88-vdW": -1.78, "BEEF-vdW": -0.9}, {"member": "R = octadecyl", "note": "This layer is overcrowded: in rev-vdW-DF2 that of 2.61 per nm², at -2.08 eV a molecule, is lower even per area.", "rev-vdW-DF2": -1.72, "r²SCAN+rVV10": -1.78, "optB88-vdW": -2.45, "BEEF-vdW": -1.19}], "agreement": {"margin": 0.1, "all methods": {"on_each_member's_sign": {"agree": 6, "disagree": 0}, "on_each_pair's_order": {"agree": 12, "disagree": 0, "too_close_to_tell": 3}}, "r²SCAN+rVV10 against rev-vdW-DF2": {"on_each_member's_sign": {"agree": 6, "disagree": 0}, "on_each_pair's_order": {"agree": 13, "disagree": 0, "too_close_to_tell": 2}, "mean_difference": -0.08, "mean_absolute_difference_as_percent_of_the_mean_size": 7.7, "mean_absolute_difference_in_changes_between_members_as_percent_of_their_mean_size": 11.1}, "optB88-vdW against rev-vdW-DF2": {"on_each_member's_sign": {"agree": 6, "disagree": 0}, "on_each_pair's_order": {"agree": 13, "disagree": 0, "too_close_to_tell": 2}, "mean_difference": -0.438, "mean_absolute_difference_as_percent_of_the_mean_size": 42.4, "mean_absolute_difference_in_changes_between_members_as_percent_of_their_mean_size": 47.6}, "BEEF-vdW against rev-vdW-DF2": {"on_each_member's_sign": {"agree": 6, "disagree": 0}, "on_each_pair's_order": {"agree": 12, "disagree": 0, "too_close_to_tell": 3}, "mean_difference": 0.315, "mean_absolute_difference_as_percent_of_the_mean_size": 30.5, "mean_absolute_difference_in_changes_between_members_as_percent_of_their_mean_size": 37.1}}}, {"quantity": "the change of work function, in eV", "methods_and_checks": ["Plane-wave PAW DFT in VASP 6.6.1, at 0 K with no vibrations. rev-vdW-DF2 relaxed the structures, and r²SCAN+rVV10, optB88-vdW and BEEF-vdW are single points on those. These calculations missed our marks against measured monolayers, as their changes of work function are off by 69 to 87%, mostly too negative, and their energies are unchecked. A second, harder search of 55 random layers found a packing over 0.1 eV lower for 3 of them, by up to 0.3 eV (16%). It moved their changes of work function, which depend strongly on the packing, by about 0.14 eV (12%) on average, and by up to 1.6 eV."], "members": [{"member": "R = butyl", "note": "This layer is overcrowded: in rev-vdW-DF2 that of 2.61 per nm², at -1.03 eV a molecule, is lower even per area.", "rev-vdW-DF2": -0.39, "r²SCAN+rVV10": -0.36, "optB88-vdW": -0.39, "BEEF-vdW": -0.41}, {"member": "R = phenyl", "note": "This layer is overcrowded: in rev-vdW-DF2 that of 2.61 per nm², at -0.92 eV a molecule, is lower even per area. One of the face's O has moved by 1.9 Å under the layer, and the values include that change of the face.", "rev-vdW-DF2": -0.3, "r²SCAN+rVV10": -0.26, "optB88-vdW": -0.3, "BEEF-vdW": -0.31}, {"member": "R = octyl", "note": "This layer is overcrowded: in rev-vdW-DF2 that of 2.61 per nm², at -1.26 eV a molecule, is lower even per area. One of the face's O has moved by 0.9 Å under the layer, and the values include that change of the face.", "rev-vdW-DF2": -0.33, "r²SCAN+rVV10": -0.3, "optB88-vdW": -0.33, "BEEF-vdW": -0.36}, {"member": "R = 1H,1H,2H,2H-perfluorodecyl", "note": "This layer is overcrowded: in rev-vdW-DF2 that of 2.61 per nm², at -1.37 eV a molecule, is lower even per area.", "rev-vdW-DF2": 0.74, "r²SCAN+rVV10": 0.78, "optB88-vdW": 0.74, "BEEF-vdW": 0.72}, {"member": "R = dodecyl", "note": "This layer is overcrowded: in rev-vdW-DF2 that of 2.61 per nm², at -1.58 eV a molecule, is lower even per area. One of the face's O has moved by 0.9 Å under the layer, and the values include that change of the face.", "rev-vdW-DF2": -0.34, "r²SCAN+rVV10": -0.3, "optB88-vdW": -0.34, "BEEF-vdW": -0.37}, {"member": "R = octadecyl", "note": "This layer is overcrowded: in rev-vdW-DF2 that of 2.61 per nm², at -2.08 eV a molecule, is lower even per area.", "rev-vdW-DF2": -0.3, "r²SCAN+rVV10": -0.26, "optB88-vdW": -0.3, "BEEF-vdW": -0.33}], "agreement": {"margin": 0.3, "all methods": {"on_each_member's_sign": {"agree": 2, "disagree": 0, "too_close_to_tell": 4}, "on_each_pair's_order": {"agree": 5, "disagree": 0, "too_close_to_tell": 10}}, "r²SCAN+rVV10 against rev-vdW-DF2": {"on_each_member's_sign": {"agree": 2, "disagree": 0, "too_close_to_tell": 4}, "on_each_pair's_order": {"agree": 5, "disagree": 0, "too_close_to_tell": 10}, "mean_difference": 0.0367, "mean_absolute_difference_as_percent_of_the_mean_size": 9.2, "mean_absolute_difference_in_changes_between_members_as_percent_of_their_mean_size": 1.4}, "optB88-vdW against rev-vdW-DF2": {"on_each_member's_sign": {"agree": 4, "disagree": 0, "too_close_to_tell": 2}, "on_each_pair's_order": {"agree": 5, "disagree": 0, "too_close_to_tell": 10}, "mean_difference": 0.0, "mean_absolute_difference_as_percent_of_the_mean_size": 0.0, "mean_absolute_difference_in_changes_between_members_as_percent_of_their_mean_size": 0.0}, "BEEF-vdW against rev-vdW-DF2": {"on_each_member's_sign": {"agree": 4, "disagree": 0, "too_close_to_tell": 2}, "on_each_pair's_order": {"agree": 5, "disagree": 0, "too_close_to_tell": 10}, "mean_difference": -0.0233, "mean_absolute_difference_as_percent_of_the_mean_size": 5.8, "mean_absolute_difference_in_changes_between_members_as_percent_of_their_mean_size": 2.4}}}]}